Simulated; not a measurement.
{"formula": "LiBa3RhO6", "space_group": "C2/c", "property": "orbital make-up of the electronic states", "method": {"name": "r²SCAN, with Löwdin's projections of the states", "program": "our DFT code", "known_error": "In our tests on 61 crystals, our DFT code and VASP agreed within 0.05 eV on a centre and 1 point on a share nine times in ten, but another choice of orbitals often changes a share by 10 to 60% of itself, and typically moves a centre by 0.1 eV, or by 0.3 for an early metal's d and 0.7 for a metal's p."}, "notes": ["Our DFT code projects the states on free atoms' orbitals, made orthogonal by Löwdin's method, and our own script averages over energy, so counts and shares are approximate.", "A shell's centre is the mean energy of the middle 80% of its filled states, over all its element's atoms, and its marks are the means around their 10% and 90% points. Its count includes its share of the bonds, so a formally empty shell has one too.", "What a shell has below the lowest energy that is counted, as in the 2s bands of N, O and F, is left out, so its count can be short.", "Energies are from the valence-band top, and states are counted down to −12 eV, or −17 for Ba 5p. A shell may have gaps between its marks, so its centre is a mean and needn't be a level. Weight in a distant band can pull a mark far out, and the centre too.", "The shares of the highest filled and the lowest empty state are means over any states that are degenerate with them. Those within 0.3 eV can differ, since a flatter band nearby can outweigh that state.", "The rest of the states lies in shells that aren't named, such as most elements' outer s, or in no orbital, as between the atoms. Most metals' empty p shells aren't projected on, so their neighbours' counts and shares take in part of that weight.", "The empty d shell of Ba is projected on for the shares, and not for the counts.", "The d shell of Ba is wide enough to take in part of the neighbours' states, so its weight in the filled states can be too high.", "These states are calculated without spin–orbit coupling, which would split Ba 5p.", "The remaining notes are on the crystal's structure and ground state.", "r²SCAN can choose the wrong magnetic order, or give one to a crystal that really has none."], "caution": "The crystal's structure or ground state is in some doubt; see the notes after the results.", "structure": {"cell": {"a": 9.48, "b": 10.123, "c": 7.079, "beta": 93.71}, "sites": [["Li", "4e", 0, 0.7376, 0.25], ["Ba", "4e", 0, 0.3925, 0.25], ["Ba", "8f", 0.1841, 0.0714, 0.3952], ["Rh", "4c", 0.25, 0.25, 0], ["O", "8f", 0.0794, 0.1584, 0.0552], ["O", "8f", 0.1313, 0.4054, 0.9118], ["O", "8f", 0.2207, 0.1842, 0.7305]], "relaxed_in": "r²SCAN", "starting_structure": "a guess, made by putting other elements into another crystal's structure, and relaxing or resizing it with learned potentials"}, "values": {"filled_shells": {"Ba 5p": {"electrons_per_atom": 5.8, "centre_eV": -11.38, "lower_mark_eV": -11.9, "upper_mark_eV": -10.1}, "Rh 4d": {"electrons_per_atom": 6.7, "centre_eV": -4.17, "lower_mark_eV": -5.7, "upper_mark_eV": -0.5}, "O 2p": {"electrons_per_atom": 5.2, "centre_eV": -2.38, "lower_mark_eV": -4.9, "upper_mark_eV": -1.0}}, "shares_within_0.3_eV_of_the_valence_band_top_percent": {"Rh 4d": 45, "O 2p": 45, "Ba 5d": 5, "the rest": 4}, "shares_within_0.3_eV_of_the_conduction_band_bottom_percent": {"Rh 4d": 50, "O 2p": 40, "Ba 5d": 6, "the rest": 4}, "shares_of_the_highest_filled_state_percent": {"O 2p": 49, "Rh 4d": 44, "Ba 5d": 4, "the rest": 3}, "shares_of_the_lowest_empty_state_percent": {"Rh 4d": 53, "O 2p": 34, "Ba 5d": 9, "the rest": 5}, "other_spins_edge_below_the_valence_band_top_eV": 0.33, "other_spins_edge_above_the_conduction_band_bottom_eV": 2.52, "top_and_bottom_have_opposite_spins": false}, "ground_state": {"method": "r²SCAN", "program": "our DFT code", "energy_above_hull_meV_per_atom": 0, "magnetic_order": "ferromagnetic", "kind_of_order_is_decided_in_this_method": false}, "notes_on_the_results": {"notes": ["The highest energy at which Ba 5p holds most of the states is −10.81 eV, and the next band begins 5.00 eV above that.", "The remaining notes are on the crystal's structure and ground state.", "The crystal's relaxation began in space group R-3c with 22 atoms in the primitive cell, and didn't keep that symmetry.", "The magnetic order is undecided, since the lowest states are too close to rank with confidence.", "Without a U, the gap in r²SCAN of a compound with moments on an open d shell can be several times too narrow.", "The ground state leaves out spin–orbit coupling, which is strong on Rh, and can change or remove the moments, and with them the order and any gap."]}, "run_times": {"this_property": ["Our DFT code, r²SCAN single point with density of states, 2 runs (44 atoms, 80 k-points, 288-point k-mesh for the density of states, spin-polarised): 15 to 16 min each on 16 vCPUs (Intel Xeon).", "Of these, the runs added for the analysis of the shells (methods run: r²SCAN) used 4.1 vCPU-hours.", "Of these, the runs added for the analysis of the band edges (methods run: r²SCAN) used 4.2 vCPU-hours.", "A calculation may also rest on runs that weren't added for it."]}}